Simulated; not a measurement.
{"material": "Pnma CaMnO₃(001) on Fm-3m CeO₂(110)", "family": "junctions of semiconductors and insulators", "design": {"substrate": "CeO2", "film": "CaMnO3", "fit": 1}, "method": "One abrupt interface between two stoichiometric slabs in vacuum, at 0 K, with the film strained to the substrate. Indices are on the axes of each space group's standard setting. Each crystal was relaxed beforehand in r²SCAN+rVV10 in VASP. The learned potential PET-MAD ranked its faces and endings, and with D3 chose the arrangement, and but for magnetic metals and some other magnets set the film's thinning and inner displacements and each slab's far face, which DFT holds as they are. r²SCAN+rVV10 in our DFT code (PAW, 480 eV, dipole correction) relaxed up to 6 Å on each side of the interface, and the same atoms of each slab alone, for up to three pairs of endings. The values are those of the pair with the highest work of separation less the cost of its two cuts, which is the potential's less what the bare slabs gain in DFT. Band edges are those of the unstrained bulk crystals in HSE06, plus any spin–orbit shift from r²SCAN in VASP, lined up by the atoms' potentials in each slab's middle, and followed to the interface along any field there.", "check_against_measurements": {"summary": "The valence offsets were compared with published measurements on 103 pairs, whatever face was measured, and the conduction offsets on 40, many of them derived from measured gaps. They were 0.91 and 0.93 eV off (root mean square). Half of the valence offsets were within 0.38 eV, but 19 missed by over 1 eV, and the worst by 3.9 eV. Sorted afterwards, those with a face that is said to be made neutral by a partly filled plane, or with a warning of a field, did no better than predicting no change, and those with a gap of over 6 eV were about 1.2 eV off. The work and the dipole are unchecked. About a fifth of the library was added after this comparison: most of its magnets, ordered alloys and semimetals, every crystal of over 24 atoms, and those with Pr, Nd or a noble gas.", "properties": {"valence offset": {"bar": "missed, with a mean error in a change of 0.92 eV, against a bar of 0.35 and 1.76 for predicting no change", "least_change_taken_as_resolved": "0.95 eV"}, "conduction offset": {"bar": "missed, with a mean error in a change of 0.70 eV, against a bar of 0.35 and 1.42 for predicting no change", "least_change_taken_as_resolved": "0.95 eV"}}}, "warnings": ["Real CaMnO₃ has another antiferromagnetic order than this one.", "HSE06 can miss a magnet's gap by over 1 eV. It makes those of iron(III)'s and chromium(III)'s oxides too wide, and those of manganese(II)'s compounds too narrow.", "Nothing tests how far the two crystals would react in time, or whether this interface could be grown. Other faces, endings or oxygen contents can give very different values."], "substrate": {"formula": "CeO2", "space_group": "Fm-3m", "lattice_lengths_A": [5.422, 5.422, 5.422], "face": "(110)", "cells_in_the_ending": 1, "outer_planes_before_relaxing": "CeO₂, CeO₂ at 1.9 Å", "on_the_relaxed_bare_face": "each element's outermost atom lies at a depth of 0.0 Å for O and 0.1 Å for Ce", "hse06_gap_eV": 3.48, "r2scan_rvv10_gap_without_spin_orbit_coupling_eV": 2.23, "spin_orbit_coupling_included": true, "bare_ionisation_energy_eV": 6.05, "bare_electron_affinity_eV": 2.57}, "film": {"formula": "CaMnO3", "space_group": "Pnma", "lattice_lengths_A": [5.281, 7.41, 5.243], "face": "(001)", "cells_in_the_ending": 1, "outer_planes_before_relaxing": "O₂, O at 0.7 Å, Ca₂Mn₂ at 1.1 Å, O at 1.5 Å", "on_the_relaxed_bare_face": "each element's outermost atom lies at a depth of 0.0 Å for O, 0.9 Å for Ca and 1.0 Å for Mn", "space_group_note": "The group is that without the spins. The cell was relaxed in a magnetic order of lower symmetry.", "note": "The lattice lengths are the unstrained crystal's, and the bare levels the strained film's.", "hse06_gap_eV": 1.91, "r2scan_rvv10_gap_without_spin_orbit_coupling_eV": 1.12, "spin_orbit_coupling_included": false, "bare_ionisation_energy_eV": 7.33, "bare_electron_affinity_eV": 5.42}, "fit": "1 cell of CaMnO₃(001) on 2 of CeO₂(110), with [100] along [001], in 41.6 Å² and 150 atoms; the film is strained by +3.5% and +2.7% in the plane and −2.0% along its normal", "values": {"valence_offset_eV": -0.34, "conduction_offset_eV": -1.9, "work_of_separation_J_per_m2": 1.22, "shortest_distance_across_A": 2.38, "interface_dipole_eV": 0.94, "alignment": "staggered (type II), with the lower conduction edge in CaMnO₃ and the higher valence edge in CeO₂"}, "standard_errors": {}, "definitions": {"valence_offset_eV": "The film's valence edge less the substrate's.", "conduction_offset_eV": "The film's conduction edge less the substrate's.", "work_of_separation_J_per_m2": "The energy to part the interface into two relaxed slabs, with the film still strained.", "shortest_distance_across_A": "The shortest distance between an atom of the substrate and one of the film.", "interface_dipole_eV": "How far joining raises the film's levels against the substrate's, from where a common vacuum level puts them."}, "search": ["the learned potential PET-MAD, with D3's dispersion, relaxed 32 placings, and has a work of separation of 1.34 J/m² for this one", "CeO₂ ends, before relaxing and in one cell of its face, in CeO₂, CeO₂ at 1.9 Å", "CaMnO₃ ends, before relaxing and in one cell of its face, in O₂, O at 0.7 Å, Ca₂Mn₂ at 1.1 Å, O at 1.5 Å", "the potential has no spin, and was given Ge in place of Mn"], "other_endings": [], "bonding": "shortest distance across 2.38 Å (O–Ce, the film's atom first); contacts within 1.17 times their covalent radii and 0.7 Å of both atoms' shortest: O–Ce 4.8 per nm² at 2.38 Å, Ca–O 7.2 per nm² at 2.41–2.58 Å", "magnetism": ["bulk CaMnO₃ is antiferromagnetic, with 2.7 µB on Mn, which came lowest from 4 collinear starts in VASP's r²SCAN before it was relaxed, by 2 meV for each magnetic atom; longer and non-collinear orders weren't tried, and the real crystal's may differ", "in our DFT code's spheres, which differ from VASP's, its magnetic atoms nearest the interface have 2.3 µB on Mn, against 2.2 µB on Mn at the bare face; inside the slab they have 2.5 µB on Mn", "CaMnO₃'s cells are counted as magnetic ones, and its slab's moments needn't cancel", "with spins started as in the bulk, the joined cell has 0.0 µB, and its parts 0.0"], "moments_of_the_structures_atoms_bohr_magnetons": [-0.0, 0.0, 0.0, -0.0, 0.0, 0.0, 0.0, -0.0, -0.0, 0.0, -0.0, -0.0, -0.0, 0.0, 0.0, 0.0, 0.0, 0.0, -0.0, -0.0, 0.0, 0.0, 0.0, 0.0, 0.0, -0.0, -0.0, 0.01, -0.0, 0.0, -0.0, 0.0, 0.0, -0.0, 0.0, 0.0, 0.0, -0.0, -0.0, 0.0, -0.0, -0.0, -0.0, 0.0, 0.0, -0.0, 0.0, 0.0, -0.0, 0.0, -0.0, -0.0, 0.0, 0.0, -0.0, 0.0, 0.0, -0.01, 0.0, 0.0, -0.09, 0.09, -0.0, 0.0, 2.3, -2.3, 0.0, 0.0, -0.02, 0.02, -0.01, 0.01, -0.0, -0.0, 2.52, -2.52, -0.0, 0.0, -0.04, 0.04, -0.04, 0.05, -0.0, -0.0, 2.5, -2.49, 0.0, -0.0, -0.05, 0.05, -0.04, 0.03, -0.01, -0.0, 2.49, -2.48, -0.0, -0.0, -0.04, 0.04, -0.05, 0.04, -0.0, -0.0, 2.49, -2.48, -0.0, -0.01, -0.05, 0.04, -0.04, 0.04, -0.01, -0.0, 2.49, -2.48, -0.0, -0.0, -0.04, 0.03, -0.05, 0.05, -0.0, 0.0, 2.49, -2.49, -0.0, -0.01, -0.04, 0.04, -0.05, 0.05, -0.0, 0.0, 2.54, -2.54, -0.0, -0.0, -0.0, 0.01, -0.02, 0.02, -0.0, -0.0, 2.28, -2.28, -0.0, 0.0, -0.06, 0.06], "structure": {"cell_A": [[0.0, 5.422, 0.0], [-7.668, 0.0, 0.0], [0.0, 0.0, 56.0]], "symbols": "Ce O O Ce O O Ce O O Ce O O Ce O O Ce O O Ce O O Ce O O Ce O O Ce O O Ce O O Ce O O Ce O O Ce O O Ce O O Ce O O Ce O O Ce O O Ce O O Ce O O O O O Ca Mn Mn Ca O O O O O O Ca Mn Mn Ca O O O O O O Ca Mn Mn Ca O O O O O O Ca Mn Mn Ca O O O O O O Ca Mn Mn Ca O O O O O O Ca Mn Mn Ca O O O O O O Ca Mn Mn Ca O O O O O O Ca Mn Mn Ca O O O O O O Ca Mn Mn Ca O O O", "substrate_atoms": 60, "positions_from_the_learned_potential_A": [[-1.92, 2.71, 7.32], [-3.84, 3.99, 7.19], [-7.67, 1.42, 7.19], [-3.83, 5.42, 8.95], [-1.91, 1.36, 9.06], [-1.92, 4.06, 9.06], [-1.92, 2.71, 11.02], [-3.84, 4.06, 10.98], [-3.83, 1.35, 10.98], [-0.0, 0.0, 12.89], [-1.92, 1.36, 12.89], [-1.92, 4.07, 12.89], [-1.92, 2.71, 14.81], [-0.0, 4.07, 14.81], [-3.83, 1.36, 14.81], [-3.83, 0.0, 16.72], [-1.92, 1.36, 16.72], [-1.92, 4.07, 16.72], [-1.92, 2.71, 18.64], [-3.83, 4.07, 18.64], [-0.0, 1.36, 18.64], [-3.83, 5.42, 20.52], [-1.92, 1.35, 20.57], [-1.92, 4.06, 20.52], [-1.91, 2.72, 22.54], [-3.79, 4.06, 22.41], [-3.86, 1.36, 22.49], [-3.83, 5.41, 24.25], [-1.93, 1.4, 24.52], [-1.91, 4.12, 24.31], [-5.75, 2.71, 7.32], [-0.01, 3.99, 7.19], [-3.83, 1.42, 7.19], [-7.67, 5.42, 8.95], [-5.75, 1.36, 9.06], [-5.75, 4.06, 9.06], [-5.75, 2.71, 11.02], [-0.0, 4.06, 10.98], [-7.67, 1.35, 10.98], [-3.83, 0.0, 12.89], [-5.75, 1.36, 12.89], [-5.75, 4.07, 12.89], [-5.75, 2.71, 14.81], [-3.83, 4.07, 14.81], [0.0, 1.36, 14.81], [0.0, 0.0, 16.72], [-5.75, 1.36, 16.72], [-5.75, 4.07, 16.72], [-5.75, 2.71, 18.64], [0.0, 4.07, 18.64], [-3.83, 1.36, 18.64], [-0.0, 5.42, 20.52], [-5.75, 1.35, 20.54], [-5.75, 4.07, 20.56], [-5.75, 2.73, 22.51], [-0.04, 4.06, 22.42], [-7.64, 1.36, 22.49], [-7.63, 5.41, 24.25], [-5.77, 1.39, 24.66], [-5.74, 4.18, 24.11], [-0.13, 1.33, 48.81], [-3.67, 1.32, 48.81], [-5.73, 5.31, 47.96], [-1.9, 2.59, 47.97], [-3.82, 5.42, 47.67], [-7.65, 5.42, 47.68], [-5.74, 2.32, 48.13], [-1.9, 5.03, 47.52], [-7.43, 3.66, 46.93], [-4.04, 3.66, 46.93], [-7.46, 0.98, 46.15], [-4.01, 0.98, 46.15], [-1.9, 2.53, 45.59], [-5.74, 5.08, 45.31], [-3.82, 2.63, 45.28], [-7.66, 2.63, 45.29], [-1.9, 0.15, 45.16], [-5.74, 2.74, 44.97], [-0.22, 4.22, 44.23], [-3.58, 4.22, 44.23], [-0.23, 1.54, 43.72], [-3.57, 1.55, 43.71], [-5.74, 0.02, 43.0], [-1.89, 2.89, 42.76], [-3.82, 5.37, 42.7], [-7.65, 5.37, 42.69], [-5.75, 2.44, 42.63], [-1.9, 5.3, 42.39], [-7.42, 3.8, 41.63], [-4.08, 3.77, 41.64], [-7.42, 1.09, 41.19], [-4.08, 1.06, 41.18], [-1.9, 2.59, 40.43], [-5.75, 5.15, 40.19], [-3.82, 2.66, 40.13], [-7.65, 2.66, 40.13], [-1.89, 0.18, 40.07], [-5.74, 2.73, 39.82], [-0.22, 4.23, 39.06], [-3.56, 4.26, 39.07], [-0.22, 1.52, 38.62], [-3.56, 1.55, 38.61], [-5.74, 0.02, 37.86], [-1.89, 2.89, 37.62], [-3.82, 5.37, 37.56], [-7.65, 5.37, 37.56], [-5.75, 2.44, 37.5], [-1.9, 5.3, 37.25], [-7.42, 3.8, 36.49], [-4.08, 3.77, 36.5], [-7.42, 1.09, 36.05], [-4.08, 1.06, 36.04], [-1.9, 2.59, 35.29], [-5.75, 5.15, 35.05], [-3.82, 2.66, 34.99], [-7.65, 2.66, 34.99], [-1.89, 0.18, 34.93], [-5.74, 2.73, 34.68], [-0.22, 4.23, 33.92], [-3.56, 4.26, 33.94], [-0.22, 1.52, 33.48], [-3.56, 1.55, 33.47], [-5.74, 0.02, 32.73], [-1.89, 2.89, 32.48], [-3.82, 5.37, 32.42], [-7.65, 5.37, 32.42], [-5.75, 2.44, 32.36], [-1.9, 5.3, 32.11], [-7.42, 3.78, 31.4], [-4.06, 3.78, 31.41], [-7.43, 1.13, 30.85], [-4.04, 1.12, 30.85], [-1.9, 2.59, 30.12], [-5.74, 5.14, 30.04], [-3.83, 2.71, 29.79], [-7.65, 2.71, 29.79], [-1.9, 0.21, 29.88], [-5.74, 2.8, 29.49], [-0.12, 4.41, 29.02], [-3.69, 4.4, 29.02], [-0.2, 1.81, 28.04], [-3.61, 1.81, 28.05], [-5.74, 0.33, 27.74], [-1.91, 3.03, 26.46], [-3.82, 0.03, 27.59], [-7.66, 0.03, 27.59], [-5.74, 2.69, 26.83], [-1.91, 5.36, 27.34], [-7.47, 4.29, 26.26], [-4.01, 4.29, 26.26]], "relaxed_positions_A": [[-1.92, 2.71, 7.32], [-3.84, 3.99, 7.19], [-7.67, 1.42, 7.19], [-3.83, 5.42, 8.95], [-1.91, 1.36, 9.06], [-1.92, 4.06, 9.06], [-1.92, 2.71, 11.02], [-3.84, 4.06, 10.98], [-3.83, 1.35, 10.98], [0.0, 0.0, 12.89], [-1.92, 1.36, 12.89], [-1.92, 4.07, 12.89], [-1.92, 2.71, 14.81], [0.0, 4.07, 14.81], [-3.83, 1.36, 14.81], [-3.83, 0.0, 16.72], [-1.92, 1.36, 16.72], [-1.92, 4.07, 16.72], [-1.92, 2.71, 18.64], [-3.83, 4.07, 18.64], [0.0, 1.36, 18.64], [-3.83, 5.41, 20.54], [-1.92, 1.34, 20.58], [-1.92, 4.06, 20.53], [-1.92, 2.69, 22.55], [-3.79, 4.04, 22.44], [-3.86, 1.33, 22.51], [-3.85, 5.37, 24.28], [-1.92, 1.39, 24.53], [-1.91, 4.12, 24.34], [-5.75, 2.71, 7.32], [-0.01, 3.99, 7.19], [-3.83, 1.42, 7.19], [-7.67, 5.42, 8.95], [-5.75, 1.36, 9.06], [-5.75, 4.06, 9.06], [-5.75, 2.71, 11.02], [-0.0, 4.06, 10.98], [-7.67, 1.35, 10.98], [-3.83, 0.0, 12.89], [-5.75, 1.36, 12.89], [-5.75, 4.07, 12.89], [-5.75, 2.71, 14.81], [-3.83, 4.07, 14.81], [0.0, 1.36, 14.81], [0.0, 0.0, 16.72], [-5.75, 1.36, 16.72], [-5.75, 4.07, 16.72], [-5.75, 2.71, 18.64], [0.0, 4.07, 18.64], [-3.83, 1.36, 18.64], [-0.0, 5.41, 20.54], [-5.75, 1.35, 20.55], [-5.75, 4.06, 20.57], [-5.75, 2.7, 22.52], [-0.04, 4.04, 22.44], [-7.64, 1.33, 22.51], [-7.65, 5.37, 24.28], [-5.75, 1.35, 24.67], [-5.75, 4.17, 24.14], [-0.13, 1.4, 48.75], [-3.68, 1.4, 48.75], [-5.74, 5.38, 47.9], [-1.91, 2.66, 47.91], [-3.82, 5.49, 47.61], [-7.65, 5.49, 47.62], [-5.74, 2.39, 48.07], [-1.9, 5.1, 47.46], [-7.44, 3.73, 46.87], [-4.04, 3.73, 46.87], [-7.46, 1.05, 46.09], [-4.02, 1.05, 46.09], [-1.9, 2.6, 45.53], [-5.74, 5.15, 45.25], [-3.82, 2.7, 45.22], [-7.66, 2.71, 45.23], [-1.9, 0.23, 45.1], [-5.74, 2.81, 44.91], [-0.23, 4.29, 44.17], [-3.58, 4.29, 44.17], [-0.23, 1.62, 43.66], [-3.57, 1.62, 43.65], [-5.74, 0.1, 42.94], [-1.89, 2.96, 42.7], [-3.82, 5.44, 42.64], [-7.66, 5.44, 42.63], [-5.76, 2.51, 42.57], [-1.9, 5.37, 42.33], [-7.42, 3.87, 41.57], [-4.08, 3.85, 41.58], [-7.42, 1.16, 41.13], [-4.08, 1.13, 41.12], [-1.9, 2.66, 40.37], [-5.76, 5.22, 40.13], [-3.82, 2.73, 40.07], [-7.66, 2.73, 40.07], [-1.89, 0.25, 40.01], [-5.74, 2.8, 39.76], [-0.22, 4.3, 39.0], [-3.57, 4.33, 39.01], [-0.23, 1.59, 38.56], [-3.56, 1.62, 38.55], [-5.74, 0.1, 37.8], [-1.89, 2.96, 37.56], [-3.82, 5.44, 37.5], [-7.66, 5.44, 37.5], [-5.76, 2.51, 37.44], [-1.9, 5.37, 37.19], [-7.42, 3.87, 36.43], [-4.08, 3.85, 36.44], [-7.42, 1.16, 35.99], [-4.08, 1.13, 35.98], [-1.9, 2.66, 35.23], [-5.76, 5.22, 34.99], [-3.82, 2.73, 34.93], [-7.66, 2.73, 34.93], [-1.89, 0.25, 34.87], [-5.74, 2.8, 34.62], [-0.22, 4.3, 33.86], [-3.57, 4.33, 33.88], [-0.23, 1.59, 33.42], [-3.56, 1.62, 33.41], [-5.74, 0.1, 32.67], [-1.89, 2.96, 32.42], [-3.82, 5.44, 32.36], [-7.66, 5.44, 32.36], [-5.76, 2.51, 32.3], [-1.9, 5.37, 32.05], [-7.4, 3.84, 31.36], [-4.08, 3.84, 31.36], [-7.43, 1.17, 30.82], [-4.05, 1.17, 30.81], [-1.91, 2.7, 30.1], [-5.74, 5.19, 30.0], [-3.83, 2.76, 29.76], [-7.66, 2.76, 29.76], [-1.91, 0.37, 29.79], [-5.74, 2.84, 29.44], [-0.13, 4.49, 29.0], [-3.69, 4.49, 29.01], [-0.22, 1.8, 28.13], [-3.59, 1.8, 28.13], [-5.74, 0.29, 27.66], [-1.91, 3.0, 26.48], [-3.82, 0.01, 27.55], [-7.66, 0.01, 27.55], [-5.74, 2.68, 26.89], [-1.91, 5.38, 27.28], [-7.49, 4.16, 26.32], [-3.99, 4.16, 26.32]], "largest_force_eV_per_A": 0.057}, "run_times": ["structure search with the learned potential PET-MAD and D3 (150 atoms): 382 s on 16 vCPUs (AMD EPYC).", "r²SCAN+rVV10 potentials and edges of a bulk crystal in our DFT code (3 atoms): 14 s on 16 vCPUs (AMD EPYC).", "HSE06 band edges of a bulk crystal in our DFT code (3 atoms): 74 s on 16 vCPUs (AMD EPYC).", "r²SCAN+rVV10 potentials and edges of a bulk crystal in our DFT code (20 atoms): 11 s on 16 vCPUs (AMD EPYC).", "HSE06 band edges of a bulk crystal in our DFT code (20 atoms): 27 s on 16 vCPUs (AMD EPYC).", "r²SCAN+rVV10 relaxation of a slab in our DFT code, 3 runs (60 to 150 atoms): 239 to 8,088 s each on 16 vCPUs (AMD EPYC, Intel Xeon).", "r²SCAN+rVV10 single point of a slab in our DFT code (150 atoms): 2,869 s on 60 vCPUs (Intel Xeon).", "r²SCAN+rVV10 single point of a slab in our DFT code (60 atoms): 131 s on 16 vCPUs (AMD EPYC).", "r²SCAN+rVV10 relaxation of a slab in our DFT code, 2 runs (90 atoms): 614 to 1,043 s each on 16 vCPUs (Intel Xeon).", "r²SCAN+rVV10 single point of a slab in our DFT code (90 atoms): 148 s on 16 vCPUs (Intel Xeon)."]}